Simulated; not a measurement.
{"material": "I-42d ZnGeP₂(110) on P2₁/m ZrSe₃(001)", "family": "junctions of semiconductors and insulators", "design": {"substrate": "ZrSe3", "film": "ZnGeP2", "fit": 1}, "method": "One abrupt interface between two stoichiometric slabs in vacuum, at 0 K, with the film strained to the substrate. Indices are on the axes of each space group's standard setting. Each crystal was relaxed beforehand in r²SCAN+rVV10 in VASP. The learned potential PET-MAD ranked its faces and endings, and with D3 chose the arrangement, and but for magnetic metals and some other magnets set the film's thinning and inner displacements and each slab's far face, which DFT holds as they are. r²SCAN+rVV10 in our DFT code (PAW, 480 eV, dipole correction) relaxed up to 6 Å on each side of the interface, and the same atoms of each slab alone, for up to three pairs of endings. The values are those of the pair with the highest work of separation less the cost of its two cuts, which is the potential's less what the bare slabs gain in DFT. Band edges are those of the unstrained bulk crystals in HSE06, plus any spin–orbit shift from r²SCAN in VASP, lined up by the atoms' potentials in each slab's middle, and followed to the interface along any field there.", "check_against_measurements": {"summary": "The valence offsets were compared with published measurements on 103 pairs, whatever face was measured, and the conduction offsets on 40, many of them derived from measured gaps. They were 0.91 and 0.93 eV off (root mean square). Half of the valence offsets were within 0.38 eV, but 19 missed by over 1 eV, and the worst by 3.9 eV. Sorted afterwards, those with a face that is said to be made neutral by a partly filled plane, or with a warning of a field, did no better than predicting no change, and those with a gap of over 6 eV were about 1.2 eV off. The work and the dipole are unchecked. About a fifth of the library was added after this comparison: most of its magnets, ordered alloys and semimetals, every crystal of over 24 atoms, and those with Pr, Nd or a noble gas.", "properties": {"valence offset": {"bar": "missed, with a mean error in a change of 0.92 eV, against a bar of 0.35 and 1.76 for predicting no change", "least_change_taken_as_resolved": "0.95 eV"}, "conduction offset": {"bar": "missed, with a mean error in a change of 0.70 eV, against a bar of 0.35 and 1.42 for predicting no change", "least_change_taken_as_resolved": "0.95 eV"}}}, "known_limit": "Our DFT code often warns that a k-mesh, which is shifted off Γ, lacks the crystal's symmetry. For 107 bulk crystals with that warning, the HSE06 gaps were within 0.1 eV of VASP's. Its effect on the slabs is untested.", "warnings": ["Nothing tests how far the two crystals would react in time, or whether this interface could be grown. Other faces, endings or oxygen contents can give very different values."], "substrate": {"formula": "ZrSe3", "space_group": "P2_1/m", "lattice_lengths_A": [5.418, 3.761, 9.544], "face": "(001)", "cells_in_the_ending": 1, "outer_planes_before_relaxing": "Se₂, Zr at 1.7 Å, Se at 2.6 Å", "on_the_relaxed_bare_face": "each element's outermost atom lies at a depth of 0.0 Å for Se and 1.6 Å for Zr", "hse06_gap_eV": 0.95, "r2scan_rvv10_gap_without_spin_orbit_coupling_eV": 0.56, "spin_orbit_coupling_included": true, "bare_ionisation_energy_eV": 5.7, "bare_electron_affinity_eV": 4.75}, "film": {"formula": "ZnGeP2", "space_group": "I-42d", "lattice_lengths_A": [5.432, 5.432, 10.681], "face": "(110)", "cells_in_the_ending": 1, "outer_planes_before_relaxing": "ZnGeP₂, ZnGeP₂ at 1.9 Å", "on_the_relaxed_bare_face": "each element's outermost atom lies at a depth of 0.0 Å for P, 0.8 Å for Zn and 0.8 Å for Ge", "note": "The lattice lengths are the unstrained crystal's, and the bare levels the strained film's.", "hse06_gap_eV": 1.87, "r2scan_rvv10_gap_without_spin_orbit_coupling_eV": 1.39, "spin_orbit_coupling_included": true, "bare_ionisation_energy_eV": 5.69, "bare_electron_affinity_eV": 3.82}, "fit": "1 cell of ZnGeP₂(110) on 2 of ZrSe₃(001), with [1-11] along [1-10], in 40.8 Å² and 96 atoms; the film is strained by +1.4% and −2.1% in the plane and −0.1% along its normal", "values": {"valence_offset_eV": 0.37, "conduction_offset_eV": 1.29, "work_of_separation_J_per_m2": 0.33, "shortest_distance_across_A": 3.09, "interface_dipole_eV": 0.36, "alignment": "staggered (type II), with the lower conduction edge in ZrSe₃ and the higher valence edge in ZnGeP₂"}, "standard_errors": {}, "definitions": {"valence_offset_eV": "The film's valence edge less the substrate's.", "conduction_offset_eV": "The film's conduction edge less the substrate's.", "work_of_separation_J_per_m2": "The energy to part the interface into two relaxed slabs, with the film still strained.", "shortest_distance_across_A": "The shortest distance between an atom of the substrate and one of the film.", "interface_dipole_eV": "How far joining raises the film's levels against the substrate's, from where a common vacuum level puts them."}, "search": ["the learned potential PET-MAD, with D3's dispersion, relaxed 32 placings, and has a work of separation of 0.38 J/m² for this one", "ZrSe₃ ends, before relaxing and in one cell of its face, in Se₂, Zr at 1.7 Å, Se at 2.6 Å", "ZnGeP₂ ends, before relaxing and in one cell of its face, in ZnGeP₂, ZnGeP₂ at 1.9 Å"], "other_endings": [], "bonding": "shortest distance across 3.09 Å (Zn–Se, the film's atom first); contacts within 1.17 times their covalent radii and 0.7 Å of both atoms' shortest: none", "structure": {"cell_A": [[3.761, 5.418, 0.0], [-3.761, 5.418, 0.0], [0.0, 0.0, 64.0]], "symbols": "Se Se Zr Se Se Zr Se Se Se Se Zr Se Se Zr Se Se Se Se Zr Se Se Zr Se Se Se Se Zr Se Se Zr Se Se Se Se Zr Se Se Zr Se Se Se Se Zr Se Se Zr Se Se P Zn Ge P P Zn Ge P P Zn Ge P P Zn Ge P P Zn Ge P P Zn Ge P P Zn Ge P P Zn Ge P P Zn Ge P P Zn Ge P P Zn Ge P P Zn Ge P", "substrate_atoms": 48, "positions_from_the_learned_potential_A": [[0.94, 5.23, 7.35], [0.93, 2.16, 7.38], [-0.94, 6.4, 9.0], [-0.94, 9.11, 9.99], [-2.82, 6.4, 10.98], [0.94, 3.69, 11.97], [-0.94, 7.91, 13.57], [2.82, 4.84, 13.63], [-2.82, 6.47, 16.81], [0.94, 3.41, 16.87], [-0.94, 7.63, 18.47], [2.82, 4.92, 19.44], [0.94, 2.21, 20.46], [0.94, 4.92, 21.43], [-0.94, 9.14, 23.04], [-0.94, 6.08, 23.09], [0.94, 2.29, 26.27], [0.94, 4.64, 26.33], [-0.94, 8.86, 27.93], [-0.94, 6.14, 28.92], [0.94, 3.44, 29.93], [-2.83, 6.14, 30.89], [2.83, 5.08, 32.69], [-0.94, 7.4, 32.39], [-2.82, 5.23, 7.35], [0.93, 7.57, 7.38], [2.82, 6.4, 9.0], [-0.94, 3.69, 9.99], [0.94, 6.4, 10.98], [0.94, 9.11, 11.97], [-0.94, 2.49, 13.57], [-0.94, 4.84, 13.63], [0.94, 6.47, 16.81], [0.94, 8.83, 16.87], [-0.94, 2.21, 18.47], [-0.94, 4.92, 19.44], [0.94, 7.63, 20.46], [-2.82, 4.92, 21.43], [-0.94, 3.72, 23.04], [2.82, 6.08, 23.09], [0.94, 7.71, 26.27], [-2.82, 4.64, 26.33], [-0.94, 3.45, 27.93], [2.82, 6.15, 28.91], [0.94, 8.86, 29.93], [0.95, 6.14, 30.89], [-0.95, 5.07, 32.72], [-0.94, 2.0, 32.36], [-0.93, 5.71, 56.65], [0.9, 6.87, 55.92], [-2.69, 6.81, 55.91], [2.89, 5.7, 56.4], [0.94, 3.14, 54.41], [-0.91, 4.58, 54.51], [2.84, 4.48, 54.42], [0.98, 8.58, 54.36], [2.84, 5.83, 52.49], [0.96, 1.8, 52.46], [0.98, 7.22, 52.47], [-0.89, 5.85, 52.48], [0.98, 8.56, 50.57], [2.85, 4.52, 50.56], [-0.91, 4.51, 50.56], [0.96, 3.15, 50.54], [-0.92, 5.86, 48.65], [0.97, 7.23, 48.64], [0.97, 1.81, 48.64], [2.86, 5.85, 48.62], [0.98, 3.15, 46.73], [-0.91, 4.52, 46.72], [2.85, 4.51, 46.72], [0.96, 8.57, 46.71], [2.84, 5.86, 44.81], [0.97, 1.81, 44.8], [0.97, 7.22, 44.8], [-0.9, 5.85, 44.79], [0.98, 8.56, 42.9], [2.85, 4.52, 42.88], [-0.91, 4.51, 42.88], [0.96, 3.15, 42.87], [-0.92, 5.86, 40.98], [0.97, 7.23, 40.97], [0.97, 1.81, 40.97], [2.86, 5.85, 40.95], [0.98, 3.15, 39.07], [-0.92, 4.52, 39.03], [2.86, 4.52, 39.04], [0.96, 8.55, 39.05], [2.86, 5.88, 37.16], [0.97, 1.86, 37.09], [0.97, 7.22, 37.12], [-0.92, 5.87, 37.1], [0.99, 8.44, 35.17], [2.8, 4.29, 35.47], [-0.82, 4.21, 35.48], [0.97, 2.98, 35.04]], "relaxed_positions_A": [[0.94, 5.23, 7.35], [0.93, 2.16, 7.38], [-0.94, 6.4, 9.0], [-0.94, 9.11, 9.99], [-2.82, 6.4, 10.98], [0.94, 3.69, 11.97], [-0.94, 7.91, 13.57], [2.82, 4.84, 13.63], [-2.82, 6.47, 16.81], [0.94, 3.41, 16.87], [-0.94, 7.63, 18.47], [2.82, 4.92, 19.44], [0.94, 2.21, 20.46], [0.94, 4.92, 21.43], [-0.94, 9.14, 23.04], [-0.94, 6.08, 23.09], [0.94, 2.29, 26.27], [0.94, 4.64, 26.33], [-0.94, 8.86, 27.93], [-0.94, 6.15, 28.9], [0.94, 3.46, 29.92], [-2.82, 6.17, 30.88], [2.83, 5.12, 32.69], [-0.93, 7.43, 32.36], [-2.82, 5.23, 7.35], [0.93, 7.57, 7.38], [2.82, 6.4, 9.0], [-0.94, 3.69, 9.99], [0.94, 6.4, 10.98], [0.94, 9.11, 11.97], [-0.94, 2.49, 13.57], [-0.94, 4.84, 13.63], [0.94, 6.47, 16.81], [0.94, 8.83, 16.87], [-0.94, 2.21, 18.47], [-0.94, 4.92, 19.44], [0.94, 7.63, 20.46], [-2.82, 4.92, 21.43], [-0.94, 3.72, 23.04], [2.82, 6.08, 23.09], [0.94, 7.71, 26.27], [-2.82, 4.64, 26.33], [-0.94, 3.45, 27.93], [2.82, 6.15, 28.89], [0.94, 8.88, 29.92], [0.94, 6.15, 30.88], [-0.96, 5.1, 32.66], [-0.94, 2.03, 32.33], [-0.93, 5.7, 56.75], [0.9, 6.86, 56.03], [-2.69, 6.8, 56.02], [2.89, 5.69, 56.51], [0.94, 3.13, 54.52], [-0.91, 4.56, 54.62], [2.84, 4.47, 54.52], [0.98, 8.56, 54.47], [2.84, 5.81, 52.59], [0.96, 1.78, 52.56], [0.98, 7.2, 52.57], [-0.89, 5.83, 52.59], [0.98, 8.55, 50.68], [2.85, 4.5, 50.66], [-0.91, 4.5, 50.66], [0.96, 3.13, 50.65], [-0.92, 5.84, 48.76], [0.97, 7.21, 48.74], [0.97, 1.79, 48.75], [2.86, 5.84, 48.73], [0.98, 3.13, 46.84], [-0.91, 4.5, 46.83], [2.85, 4.5, 46.82], [0.96, 8.55, 46.81], [2.84, 5.84, 44.92], [0.97, 1.79, 44.91], [0.97, 7.21, 44.91], [-0.9, 5.84, 44.89], [0.98, 8.55, 43.0], [2.85, 4.5, 42.99], [-0.91, 4.5, 42.99], [0.96, 3.13, 42.98], [-0.92, 5.84, 41.08], [0.97, 7.21, 41.07], [0.97, 1.79, 41.07], [2.86, 5.84, 41.06], [0.98, 3.13, 39.16], [-0.92, 4.49, 39.16], [2.86, 4.49, 39.16], [0.96, 8.53, 39.14], [2.86, 5.85, 37.26], [0.95, 1.85, 37.18], [0.96, 7.18, 37.22], [-0.93, 5.85, 37.2], [1.02, 8.4, 35.25], [2.82, 4.2, 35.64], [-0.79, 4.12, 35.7], [0.97, 2.95, 35.09]], "largest_force_eV_per_A": 0.02}, "run_times": ["structure search with the learned potential PET-MAD and D3 (96 atoms): 145 s on 16 vCPUs (AMD EPYC).", "r²SCAN+rVV10 potentials and edges of a bulk crystal in our DFT code, 2 runs (8 atoms): 5 to 10 s each on 16 vCPUs (AMD EPYC).", "HSE06 band edges of a bulk crystal in our DFT code, 2 runs (8 atoms): 9 to 21 s each on 16 vCPUs (AMD EPYC).", "r²SCAN+rVV10 relaxation of a slab in our DFT code, 3 runs (48 to 96 atoms): 109 to 539 s each on 16 vCPUs (Intel Xeon).", "r²SCAN+rVV10 single point of a slab in our DFT code, 3 runs (48 to 96 atoms): 19 to 159 s each on 16 vCPUs (AMD EPYC, Intel Xeon)."]}